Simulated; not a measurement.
{"formula": "ScTa6Cl18", "space_group": "R-3", "property": "magnetic ground state among collinear orders", "method": {"name": "r²SCAN", "program": "dft", "known_error": "On insulators without a U in our tests, it told rightly whether a magnet has a net moment or is an antiferromagnet in 124 of 135, missed measured ordered moments by 0.4 μB on average, and gave an order to 9 of 22 that really have none. Its competing phases and elements may have used any of our builds. Put on one zero, their energies agreed within 0.13 meV per atom in nine of ten, but about one magnetic run in fifty ended in another state."}, "notes": ["The moments are spins alone, and a site's is that within a sphere whose radius is about 0.4 of its atom's shortest bond.", "A label such as Cl2 counts that element's sites, in the structure's order.", "The values leave out spin–orbit coupling."], "caution": "Some of these results are doubtful; see the notes after them.", "structure": {"cell": {"a": 9.303, "c": 25.008}, "sites": [["Sc", "3a", 0, 0, 0], ["Ta", "18f", 0.0471, 0.1994, 0.5476], ["Cl", "18f", 0.0173, 0.2292, 0.9422], ["Cl", "18f", 0.0479, 0.2525, 0.1677], ["Cl", "18f", 0.0547, 0.2344, 0.3888]], "relaxed_in": "r²SCAN", "starting_structure": "a guess, made by putting other elements into another crystal's structure, and relaxing or resizing it with learned potentials"}, "values": {"magnetic_order": "antiferromagnetic", "kind_of_order_is_decided_in_this_method": true, "net_moment_μB_per_formula_unit": 0.0, "site_moments_μB": {"Ta": [0.06, -0.06], "Cl2": [0.02, -0.02], "Cl3": [0.02, -0.02]}, "list_of_orders": [{"order": "the ground state's order (spins opposed in none of the Ta–Ta pairs at 6.53 Å and all at 7.02 Å)", "energy_meV_per_magnetic_atom": -0.5}, {"order": "spins opposed in 2/3 of the Ta–Ta pairs at 6.53 Å and 2/3 at 7.02 Å", "energy_meV_per_magnetic_atom": -0.3}, {"order": "spins opposed in 2/3 of the Ta–Ta pairs at 6.53 Å and 1/3 at 7.02 Å", "energy_meV_per_magnetic_atom": -0.2}, {"order": "parallel spins", "energy_meV_per_magnetic_atom": 0}]}, "ground_state": {"method": "r²SCAN", "program": "dft", "energy_above_hull_meV_per_atom": 0}, "notes_on_the_results": {"notes": ["By their coarse meshes of k-points, the list's energies can be several meV off.", "Spins are parallel out to 6.58 Å, and opposed in all of the Ta–Ta pairs at 7.02 Å and in all at 7.06 Å. Each spin is spread over several atoms or lies between them. The spin density's absolute value adds up to 1.15 μB per formula unit, and the moments within atomic spheres, without their signs, to 0.57. The state that counts as parallel spins has a net moment of 1.00 μB per formula unit.", "This is the lowest state found from six collinear starts. The list's distances and energies, per Ta, are from rougher runs with fewer k-points, on the structure relaxed from parallel spins. With the full k-points, and relaxed only where that promised a gain, this state lies 0.2 meV per Ta below parallel spins. Relaxing this order promised next to no gain, so its structure is the one to which the parallel start relaxed. The list leaves out the starts that lost their opposed spins, or that were compared only on other k-points. On the structure relaxed from parallel spins, this order lies 0.2 meV per Ta below them with the full k-points, and 0.2 below them with a finer mesh.", "The ground state's band edges weren't searched for again with spin–orbit coupling, so its gap with that may be too wide.", "In r²SCAN, a gap as narrow as this crystal's is often half the real one, or less."]}}